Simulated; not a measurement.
{"film": "amorphous In–Ga oxide (In:Ga = 3:1)", "defect": "two H in an oxygen vacancy", "series": "Pairs of H in oxygen vacancies in amorphous In–Ga oxide (In:Ga = 3:1), from site to site", "method": "Plane-wave PAW DFT in our DFT code, at the one k-point (¼, ¼, ¼) and at the film's own fixed lattice. r²SCAN found the structures, with the middle of a smooth cutoff at 330 eV in the searches and then at 540 eV. HSE06, DD-PBE0 and HISS are single points at those structures, at 510 eV. DD-PBE0 has 1/ε∞ = 0.255 of exact exchange, by the film's calculated ε∞, and HISS is a double range-separated hybrid. An even number of electrons was relaxed without spin, and then tested for a lower magnetic state in r²SCAN, but in the hybrids only at saddles with a narrow gap. \"HSE06, relaxed\" is no single point, but has each structure converged again in HSE06. At each charge DFT relaxed starting structures about the site, and for a full shell that stayed there a learned potential proposed more. The lowest form at the site was taken, which needn't be the lowest in the cell. Where hops were searched, it then settled, step by step, into any lower minimum that it reaches with its electrons kept, either over less than 0.2 eV or, if that minimum is no hop away, by a way no higher than its lowest hop. Values are for the settled form unless they say otherwise. At charge 0 only forms with both H on metals were searched, and others may lie lower. At +2, which was searched less widely, the pair is H₂, or one H on metal with a hydroxyl near it. A hop moves an O or H by over 1.5 Å to another site, or changes what an H is bonded to. It keeps any trapped electrons at every minimum and saddle on its way, and in r²SCAN has a barrier back of at least 0.15 eV. Its barrier is r²SCAN's highest saddle over the start, with no zero-point energy or correction for images. Where it has several, those within 0.1 eV of that one were tested too, and some lower ones, as where its prefactor is large. Its rate adds the waiting time over any of them that lengthens the wait by a quarter or more in some method. An untested one may still be the slowest. A rate is along that one way, and counts no time in any minimum but the start. A hop's end may fall further. A single hop may be undone, so these aren't the activation energies of diffusion. Climbing-image nudged elastic bands (NEBs) ran towards the likeliest neighbouring minima. A saddle was sought at each hump, and any that converged was relaxed down both sides, until saddles, or NEBs with no hump, joined the two ends, or a few rounds had run. The lowest hops found are given, with each sort of end in turn. Rates are from harmonic transition-state theory with quantum modes and no thermal expansion, times Skodje and Truhlar's tunnelling factor for a parabolic barrier. A prefactor is one saddle's rate divided by exp(−barrier/kT), so it includes the zero-point energy, which the barrier leaves out. Every method's rate has r²SCAN's prefactor, in which any other mode within 15 cm⁻¹ of zero counts as 15. The modes are the whole cell's, at the lower cutoff. Structures and charges are r²SCAN's. In, Ga and Zn count as bonded to O within 2.65, 2.35 and 2.5 Å, and to H within 2.45, 2.2 and 2.25. A bond to O is broken or made if it passes that by 0.15 Å on both sides. Coordinates are in Å from the O, the vacant site, the H or the middle of two H.", "film's_making": "The film is modelled by 8 cubic, periodic and stoichiometric cells of 180 atoms, with no surface and no hydrogen of their own. A learned potential cooled each from a melt, at 10 K/ps from 1,900 to 700 K, at no pressure. r²SCAN relaxed the cells to zero pressure, though a cube keeps a shear stress of about 1 GPa, and aged them: it put a vacancy (neutral, and +2) or a proton at each O, or a hydride beside each metal atom, relaxed, undid that and relaxed again, and kept any form that was over 0.04 eV lower with no O–O or metal–metal bond. A wider search can still find lower ones. A sputtered or ALD film isn't made so, and its structure may differ.", "known_errors": "At 34 sites r²SCAN's search was repeated with twice the effort and another seed. Of their 50 lowest barriers, 37 stayed within 0.05 eV. The rest moved by a median of 24%, and three several-fold, mostly as the defect began in another form. At the full cutoff and with opposite finite differences, 12 hops' r²SCAN prefactors moved by 0.08 of a decade (root mean square; 20%), but the harmonic approximation itself wasn't tested. Converged again in cells eight times as large, in r²SCAN at the lower cutoff, 61 barriers moved by 0.10 eV (root mean square; 12% of their mean), and most where the defect rearranges the film widely. Nine more had saddles whose filled level lay over r²SCAN's conduction edge or within 0.3 eV of it, and at least four of those ionised. Even with their electrons kept at the defect, the nine fell by 25% on average (17% in HSE06 at those structures), and two by over 75%. At the same structures, 31 r²SCAN barriers differed in VASP by 0.05 eV (root mean square; 6%). Against the RPA at the same structures, 36 barriers of defects with H were on average 12% lower in r²SCAN, and 7 to 8% in HSE06 and DD-PBE0, while HISS's scattered by 12%. For 24 of bare vacancies, the root mean square difference was 5% in HSE06 and DD-PBE0, 10% in r²SCAN and 14% in HISS.", "lab_check": "We found no measured barrier or rate that is known to be this defect's, so these values are unchecked. Models of films' anneals and transistors' drift that were built on like calculations have missed their tests against measurements.", "cell": {"atoms": "In54 Ga18 O108", "side_Å": 13.28, "film's_density_g/cm³": 6.51}, "site": "cell 6, site 172 (In3Ga), an O that was chosen at random, apart from its cell's others", "charges": [{"charge": "0", "start": {"vacant_O_site_in_the_perfect_film": {"its_metals_(and_how_many_O_each_has)": "Ga at 1.97 Å (6 O), In at 2.12 Å (6 O), In at 2.19 Å (6 O), In at 2.32 Å (6 O)", "Bader_charge_e": -1.3, "electron's_potential_energy_over_the_mean_at_O_eV": 0.42}, "hydrogen_is": "two H on metals", "hydrogen": [{"nearest_O_Å": 2.445, "its_metals": "In at 1.87 Å (6 O), In at 2.14 Å (5 O)", "other_H_Å": 2.201, "Bader_charge_e": -0.49}, {"nearest_O_Å": 2.405, "its_metals": "In at 1.84 Å (5 O), In at 1.86 Å (5 O)", "other_H_Å": 2.201, "Bader_charge_e": -0.43}]}, "search": "31 relaxations at neighbouring places, 15 NEBs and 16 saddles", "ionising": "It can give electrons to the conduction band, as it becomes H₂. In r²SCAN the lowest such way found has its top 0.84 eV over the start. That is only an upper bound, and has no rate, since the band lies well over its true edge at this k-point.", "hops": [{"hop": "H moves among the metals", "saddles_on_the_way": 1, "H_moves_Å": [0.37, 2.7], "film's_change": {"furthest_move": "O by 0.56 Å", "move_over_0.5_Å": "1 O", "bonds_broken": "1 In–O", "bonds_made": "1 In–O"}, "saddle": {"its_unstable_mode_moves_most": "H", "hydrogen": [{"nearest_O_Å": 2.53, "its_metals": "In at 1.86 Å (5 O), In at 2.22 Å (6 O)", "other_H_Å": 3.219, "Bader_charge_e": -0.48}, {"nearest_O_Å": 2.267, "its_metals": "In at 1.80 Å (5 O)", "other_H_Å": 3.219, "Bader_charge_e": -0.43}], "atoms_within_3.5_Å_of_the_moving_H_xyz": "H 0.00 0.00 0.00; In 0.55 0.64 1.59; O -1.05 1.10 -1.68; In -0.34 -0.93 -2.27; O 0.01 -1.52 1.96; O -1.80 -1.57 -0.87; O 1.62 2.00 0.14; In -2.61 0.46 -0.42; In 1.00 1.91 -1.89; O 2.50 -0.34 1.61; In 1.75 -2.25 1.02; O 1.39 -0.01 -2.76; In -1.84 -2.15 1.31; H -2.59 1.59 1.05; O -0.96 1.15 2.93; O 2.51 -2.10 -0.98", "imaginary_wavenumber_cm⁻¹": 199}, "end": {"hydrogen_is": "two H on metals", "hydrogen": [{"nearest_O_Å": 2.483, "its_metals": "In at 1.86 Å (5 O), In at 2.18 Å (5 O)", "other_H_Å": 4.423, "Bader_charge_e": -0.47}, {"nearest_O_Å": 2.44, "its_metals": "In at 1.89 Å (5 O), In at 1.98 Å (5 O)", "other_H_Å": 4.423, "Bader_charge_e": -0.47}]}, "end_over_the_start_eV": {"r²SCAN": 0.13, "HSE06": 0.17, "DD-PBE0": 0.17, "HISS": 0.19, "HSE06, relaxed": 0.18}, "barrier_eV": {"r²SCAN": 0.41, "HSE06": 0.46, "DD-PBE0": 0.46, "HISS": 0.55, "HSE06, relaxed": 0.46}, "barrier's_range_across_methods": {"eV": 0.14, "percent_of_their_mean": 29}, "zero-point_change_eV": -0.05, "rates": {"100 °C": {"prefactor_THz": 13.0, "log10_of_the_rate_per_second": {"r²SCAN": 7.5, "HSE06": 7.0, "DD-PBE0": 6.9, "HISS": 5.7, "HSE06, relaxed": 6.8}, "range_in_decades": 1.8, "H's_rate_over_D's": 1.5}, "250 °C": {"prefactor_THz": 9.8, "log10_of_the_rate_per_second": {"r²SCAN": 9.0, "HSE06": 8.6, "DD-PBE0": 8.6, "HISS": 7.7, "HSE06, relaxed": 8.5}, "range_in_decades": 1.3, "H's_rate_over_D's": 1.4}, "400 °C": {"prefactor_THz": 8.6, "log10_of_the_rate_per_second": {"r²SCAN": 9.8, "HSE06": 9.5, "DD-PBE0": 9.5, "HISS": 8.8, "HSE06, relaxed": 9.5}, "range_in_decades": 1.0, "H's_rate_over_D's": 1.3}}}, {"hop": "H moves among the metals", "saddles_on_the_way": 1, "H_moves_Å": [0.56, 2.81], "film's_change": {"furthest_move": "O by 1.45 Å", "move_over_0.5_Å": "1 O", "bonds_made": "2 In–O"}, "saddle": {"its_unstable_mode_moves_most": "H", "hydrogen": [{"nearest_O_Å": 2.533, "its_metals": "Ga at 1.83 Å (5 O), In at 2.16 Å (5 O), In at 2.40 Å (5 O)", "other_H_Å": 2.445, "Bader_charge_e": -0.55}, {"nearest_O_Å": 2.241, "its_metals": "In at 1.82 Å (4 O), In at 2.06 Å (5 O)", "other_H_Å": 2.445, "Bader_charge_e": -0.38}], "atoms_within_3.5_Å_of_the_moving_H_xyz": "H 0.00 0.00 0.00; In 0.12 -1.81 -0.19; In -0.81 0.62 -1.79; O -2.19 -0.29 -0.35; O 2.05 -0.96 -0.30; O 0.97 1.49 1.55; H -0.67 2.31 -0.46; In 2.52 0.99 0.30; O 0.00 -1.39 -2.39; In -2.30 1.26 1.05; O -1.51 0.10 2.62; O 0.97 1.26 -2.82; In 0.37 0.56 3.33", "imaginary_wavenumber_cm⁻¹": 124}, "end": {"hydrogen_is": "two H on metals", "hydrogen": [{"nearest_O_Å": 2.563, "its_metals": "Ga at 1.94 Å (5 O), In at 1.99 Å (5 O)", "other_H_Å": 3.694, "Bader_charge_e": -0.52}, {"nearest_O_Å": 2.367, "its_metals": "In at 1.73 Å (5 O)", "other_H_Å": 3.694, "Bader_charge_e": -0.35}]}, "end_over_the_start_eV": {"r²SCAN": 0.07, "HSE06": 0.09, "DD-PBE0": 0.09, "HISS": 0.09, "HSE06, relaxed": 0.08}, "barrier_eV": {"r²SCAN": 0.63, "HSE06": 0.63, "DD-PBE0": 0.64, "HISS": 0.7, "HSE06, relaxed": 0.65}, "barrier's_range_across_methods": {"eV": 0.07, "percent_of_their_mean": 10}, "zero-point_change_eV": -0.02, "rates": {"100 °C": {"prefactor_THz": 2.4, "log10_of_the_rate_per_second": {"r²SCAN": 3.9, "HSE06": 3.8, "DD-PBE0": 3.8, "HISS": 3.0, "HSE06, relaxed": 3.6}, "range_in_decades": 0.9, "H's_rate_over_D's": 1.2}, "250 °C": {"prefactor_THz": 2.1, "log10_of_the_rate_per_second": {"r²SCAN": 6.3, "HSE06": 6.2, "DD-PBE0": 6.2, "HISS": 5.6, "HSE06, relaxed": 6.1}, "range_in_decades": 0.6, "H's_rate_over_D's": 1.2}, "400 °C": {"prefactor_THz": 2.0, "log10_of_the_rate_per_second": {"r²SCAN": 7.6, "HSE06": 7.6, "DD-PBE0": 7.5, "HISS": 7.1, "HSE06, relaxed": 7.5}, "range_in_decades": 0.5, "H's_rate_over_D's": 1.1}}}, {"hop": "from two H on metals to one H on metal and a hydroxyl", "saddles_on_the_way": 2, "H_moves_Å": [2.04, 4.19], "film's_change": {"furthest_move": "O by 1.18 Å", "move_over_0.5_Å": "3 O", "bonds_broken": "3 In–O and 1 Ga–O", "bonds_made": "2 In–O"}, "saddle": {"its_unstable_mode_moves_most": "H", "hydrogen": [{"nearest_O_Å": 2.388, "its_metals": "In at 1.87 Å (4 O), In at 2.01 Å (5 O)", "other_H_Å": 2.963, "Bader_charge_e": -0.44}, {"nearest_O_Å": 1.538, "its_metals": "In at 1.88 Å (4 O), In at 2.08 Å (4 O)", "other_H_Å": 2.963, "Bader_charge_e": -0.17}], "atoms_within_3.5_Å_of_the_moving_H_xyz": "H 0.00 0.00 0.00; O -0.31 -1.50 0.14; In -0.69 1.30 1.17; In 1.08 0.79 -1.59; In -1.91 -1.29 -1.18; In 1.68 -2.00 -0.10; O -0.69 -0.13 -2.61; O 0.05 0.15 2.80; O -2.83 0.50 -0.53; H 2.30 1.77 -0.57; O 1.76 -1.27 -2.19; O -1.46 3.01 -0.25; O 2.49 1.50 1.79", "imaginary_wavenumber_cm⁻¹": 1027}, "end": {"hydrogen_is": "one H on metal and a hydroxyl", "hydrogen": [{"nearest_O_Å": 2.458, "its_metals": "In at 1.88 Å (5 O), In at 1.99 Å (4 O)", "other_H_Å": 4.578, "Bader_charge_e": -0.45}, {"nearest_O_Å": 0.979, "next_O_Å": 1.99, "between_those_O_Å": 2.94, "nearest_O's_metals": "In at 2.20 Å (5 O), In at 2.21 Å (6 O)", "other_H_Å": 4.578, "Bader_charge_e": 0.59}], "trapped_electrons": {"of_the_highest_filled_level": "In with 4 O has 19% (and gains 0.65 e), In with 4 O has 13% (and gains 0.57 e)", "closest_of_those_metals": "In–In at 2.98 Å, against 3.28 in the perfect film"}}, "end_over_the_start_eV": {"r²SCAN": -0.51, "HSE06": -0.62, "DD-PBE0": -0.61, "HISS": -0.55, "HSE06, relaxed": -0.63}, "barrier_eV": {"r²SCAN": 0.91, "HSE06": 0.9, "DD-PBE0": 0.91, "HISS": 0.97, "HSE06, relaxed": 0.89}, "barrier's_range_across_methods": {"eV": 0.07, "percent_of_their_mean": 8}, "zero-point_change_eV": -0.05, "rates": {"100 °C": {"prefactor_THz": 210.0, "log10_of_the_rate_per_second": {"HSE06": 2.1, "DD-PBE0": 2.0, "HISS": 1.2, "HSE06, relaxed": 2.2}, "range_in_decades": 1.0, "H's_rate_over_D's": 2.9}, "250 °C": {"prefactor_THz": 110.0, "log10_of_the_rate_per_second": {"HSE06": 5.3, "DD-PBE0": 5.2, "HISS": 4.7, "HSE06, relaxed": 5.4}, "range_in_decades": 0.7, "H's_rate_over_D's": 2.0}, "400 °C": {"prefactor_THz": 82.0, "log10_of_the_rate_per_second": {"HSE06": 7.2, "DD-PBE0": 7.1, "HISS": 6.7, "HSE06, relaxed": 7.2}, "range_in_decades": 0.6, "H's_rate_over_D's": 1.7}}, "notes": ["At the saddle, in r²SCAN, the highest filled level lies over the conduction edge or within 0.3 eV of it, so in a larger cell the band may take its electrons.", "At the end, in r²SCAN, the highest filled level lies over the conduction edge or within 0.3 eV of it, so in a larger cell the band may take its electrons."]}]}], "note_on_the_runs": "A run of rough relaxations has up to four, with the time of all and the steps of the longest.", "run_times": ["rough r²SCAN relaxations of a search, in our DFT code, 8 runs (181 atoms): 371 to 916 s each on 8 vCPUs (AMD EPYC).", "rough r²SCAN bands, with their saddles and descents, in our DFT code, 15 runs (181 atoms): 135 to 2,529 s each on 8 vCPUs (AMD EPYC).", "r²SCAN saddle search and single point, in our DFT code, 4 runs (181 atoms): 399 to 1,071 s each on 8 vCPUs (AMD EPYC, Intel Xeon).", "single points in HSE06, DD-PBE0, HISS, with the search for lower states, in our DFT code, 6 runs (181 atoms): 39 to 118 s each on one H200.", "HSE06 saddle search and single point, in our DFT code, 3 runs (181 atoms): 29 to 38 s each on one H200.", "r²SCAN relaxation and single point, in our DFT code, 3 runs (181 atoms): 300 to 458 s each on 8 vCPUs (AMD EPYC, Intel Xeon).", "HSE06 relaxation and single point, in our DFT code, 3 runs (181 atoms): 22 to 26 s each on one H200.", "the whole cell's rough r²SCAN force constants, by finite differences, in our DFT code, 4 runs (181 atoms): 179 to 238 s each on one H200."]}